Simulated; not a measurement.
{"property": "nucleation of a metal on a surface: a small cluster, flat against heaped", "metal": "Bi", "atoms": 4, "substrate": "Si(100)-(2×1), with one H on each dimer atom", "series": ["Bi clusters on Si(100)-(2×1), with one H on each dimer atom, by the number of atoms", "Clusters of 4 atoms on Si(100)-(2×1), with one H on each dimer atom, by the metal", "Clusters of 4 Bi atoms, by the substrate"], "slab": "The slab was cut from the bulk crystal, with 7 atomic layers and an H-capped back. The lowest 2 layers and their H are held. Its cell has 80 atoms. This is the flat monohydride, whereas a wafer that was last cleaned in HF is rougher and richer in H.", "method": "Plane-wave PAW DFT, with a dipole correction, a 2×2 k-mesh shifted off Γ and 0.03 eV of Gaussian smearing, from which the energies are extrapolated to none. r²SCAN+rVV10 (cutoff 510 eV) chose the structures. PBEsol (510 eV) and rev-vdW-DF2 (510 eV) relaxed those again wherever they give a value, with no wider search. All are on r²SCAN+rVV10's lattice. HSE06+D3(BJ) (510 eV) gives single points on r²SCAN+rVV10's structures. In the DFT code each final energy had a search for lower electronic states with collinear spins, which doesn't try every magnetic order. There is no spin–orbit, zero-point or thermal term, and no vibrations were calculated. The free atom is in each method's lowest state, which needn't be the real atom's.", "search": "The learned potentials PET-MAD-S v1.6.0 and PET-OMat-S v1.0.0 (with D3) and a third one relaxed 450 random, grown and altered starts, and any that split or came within 4.3 Å of its periodic image was dropped. r²SCAN+rVV10 at 450 eV on a 1×1 k-mesh shifted off Γ began to relax 14 of their low structures, and went on with 8, of which 4 had the full settings. A potential also chose some of the relaxations' steps, but every structure here ends on DFT's own forces (at most 0.06 eV/Å, or 0.08 in the other relaxed methods).", "definitions": "A cluster is heaped if an atom sits on top of others, or stands over 1.2 Å above one and clearly further from the slab, so an upright one counts. Any other is called flat, and can be tilted, puckered or even three-dimensional. Either may be a saddle. One under which a bond of the slab has parted counts apart, as reacted. Reactions, alloying and defects weren't searched for. But for their difference, the energies are of the lower of flat and heaped, and a positive binding is a gain.", "known_errors": "This method missed our own marks against measurements. In r²SCAN+rVV10, dimers' binding on metals had a median error of 47% (0.09 eV; always guessing the measured median gives 34%), too strong in 6 of 14, with the right sign in 10 of 11 changes over 0.1 eV. Lone atoms' binding, nearly all on metals, had a median error of 26% (0.53 eV; always guessing the measured median gives 15%), too strong in 21 of 26, with the right sign in 48 of 62 changes over 0.1 eV. Whether the flat cluster of six is the lower gave the observed wetting in 50 of 59 pairs, and wrongly said 'wets' in 9 and 'does not wet' in 0, while guessing that metals alone are wetted gets 50. No nitride, silica or passivated face was among these. A search of twice the effort from another seed, on 25 random pairs of this sort, ended over 0.1 eV lower for 8 of 129 structures and as much higher for 1 (by at most 1.2 eV, or 11% of that one's binding against free atoms). It found 6 forms that the first hadn't, and missed 3. With a denser mesh (and a metal one layer thicker) or a wider sheet, the binding per atom of 12 clusters of four against free atoms moved by at most 0.09 eV (2%). Heaped less flat moved by at most 0.11 eV (10% of its mean size), but for one case whose new search missed the lowest heap, by 2.0 eV.", "doubts": ["Some of these results are doubtful; see the notes after them."], "note": "Its flat form's atoms differ in height by 1.3 Å, so that form isn't a level layer.", "energies_eV": {"heaped less flat, for the whole cluster (positive if flat is lower)": {"r²SCAN+rVV10": -1.61, "rev-vdW-DF2": -1.74, "HSE06+D3(BJ)": -1.75}, "binding per atom, against lone adatoms": {"r²SCAN+rVV10": 1.82, "PBEsol": 2.02, "rev-vdW-DF2": 2.06, "HSE06+D3(BJ)": 1.81}, "binding of the last atom, against a lone adatom": {"r²SCAN+rVV10": 3.16, "PBEsol": 3.41, "rev-vdW-DF2": 3.43}, "binding per atom, against free atoms": {"r²SCAN+rVV10": 2.08, "PBEsol": 2.45, "rev-vdW-DF2": 2.36, "HSE06+D3(BJ)": 2.28}, "binding against two clusters, of 2 and 2 atoms": {"r²SCAN+rVV10": 3.21, "PBEsol": 3.16, "rev-vdW-DF2": 2.91, "HSE06+D3(BJ)": 3.3}}, "agreement_on_the_sign": {"heaped less flat, for the whole cluster (positive if flat is lower)": "all 3 methods agree", "binding per atom, against lone adatoms": "all 4 methods agree"}, "changes_of_form": ["In PBEsol the flat cluster became heaped."], "structures_in_r²SCAN+rVV10": {"surface_cell_ang": [[10.87, 0.0], [0.0, 10.87]], "flat": {"shape": "three-dimensional", "raised_atoms": 0, "distances_between_neighbours_ang": [2.93, 2.93, 2.93, 2.93], "each_atom's_nearest_in_the_slab_ang": ["H 3.19", "H 3.60", "H 2.97, H 3.00", "H 3.26"], "heights_over_the_clean_slab's_highest_atom_but_H_ang": [4.4, 4.24, 3.16, 4.42], "largest_move_of_a_slab_atom_but_H_ang": 0.03, "bader_charge_e": 0.09, "atoms'_Hirshfeld_moments_muB": [0.7, -0.7, -0.7, 0.7], "moment_of_the_cell_muB": 0.0, "highest_filled_and_lowest_empty_level_on_the_mesh_from_the_vacuum_eV": [-4.81, -3.58], "binding_within_the_cluster_lifted_off_and_frozen_eV": 6.26, "binding_of_that_frozen_cluster_to_the_slab_eV": 0.43, "distance_to_its_periodic_image_ang": 7.9, "atoms_from_its_middle_ang": ["Bi 1.46 -1.41 0.34", "Bi -1.47 -1.38 0.18", "Bi 1.32 1.25 -0.89", "Bi -1.31 1.54 0.37"], "nearest_slab_atoms_ang": ["H 0.58 3.52 -2.65", "H 3.63 0.47 -2.65", "H 0.83 -2.26 -2.67", "H -2.15 0.71 -2.67"]}, "heaped": {"shape": "three-dimensional", "raised_atoms": 2, "distances_between_neighbours_ang": [2.98, 2.98, 2.98, 2.98, 2.98, 2.99], "each_atom's_nearest_in_the_slab_ang": ["H 3.07, H 3.08, H 3.48, H 3.48", "H 3.62", "H 3.07, H 3.08, H 3.50, H 3.50", "H 3.63"], "heights_over_the_clean_slab's_highest_atom_but_H_ang": [2.85, 4.96, 2.87, 4.96], "largest_move_of_a_slab_atom_but_H_ang": 0.06, "bader_charge_e": 0.11, "atoms'_Hirshfeld_moments_muB": [0.0, 0.0, 0.0, 0.0], "moment_of_the_cell_muB": 0.0, "highest_filled_and_lowest_empty_level_on_the_mesh_from_the_vacuum_eV": [-5.16, -3.49], "binding_within_the_cluster_lifted_off_and_frozen_eV": 7.84, "binding_of_that_frozen_cluster_to_the_slab_eV": 0.47, "distance_to_its_periodic_image_ang": 9.0, "atoms_from_its_middle_ang": ["Bi -1.05 -1.05 -1.06", "Bi -1.06 1.05 1.05", "Bi 1.06 1.06 -1.04", "Bi 1.05 -1.06 1.05"], "nearest_slab_atoms_ang": ["H -1.59 1.61 -2.49", "H 1.62 -1.59 -2.49", "H -4.21 -1.23 -2.51", "H -1.22 -4.21 -2.51", "H 1.25 4.23 -2.51", "H 4.23 1.25 -2.51"]}}, "states_in_HSE06+D3(BJ)": {"flat": {"moment_of_the_cell_muB": 0.0, "highest_filled_and_lowest_empty_level_on_the_mesh_from_the_vacuum_eV": [-4.93, -3.41]}, "heaped": {"moment_of_the_cell_muB": 0.0, "highest_filled_and_lowest_empty_level_on_the_mesh_from_the_vacuum_eV": [-5.34, -3.32]}, "clean slab": {"band_edges_from_the_vacuum_on_a_2x2_mesh_through_Gamma_eV": [-5.43, -3.59]}, "D3's_part_of_heaped_less_flat_which_can_jump_with_coordination_eV": -0.09}, "lone_adatom": {"binding_against_the_free_atom_eV": {"r²SCAN+rVV10": 0.26, "PBEsol": 0.43, "rev-vdW-DF2": 0.3, "HSE06+D3(BJ)": 0.46}, "in_r²SCAN+rVV10": {"each_atom's_nearest_in_the_slab_ang": ["H 3.09, H 3.09, H 3.09, H 3.09"], "heights_over_the_clean_slab's_highest_atom_but_H_ang": [2.41], "largest_move_of_a_slab_atom_but_H_ang": 0.03, "bader_charge_e": 0.08, "atoms'_Hirshfeld_moments_muB": [2.5], "moment_of_the_cell_muB": 3.0, "highest_filled_and_lowest_empty_level_on_the_mesh_from_the_vacuum_eV": [-5.19, -3.57]}}, "free_atom's_unpaired_electrons": {"r²SCAN+rVV10": 3.0, "PBEsol": 3.0, "rev-vdW-DF2": 3.0, "HSE06+D3(BJ)": 3.0}, "clean_slab_in_r²SCAN+rVV10": {"band_edges_from_the_vacuum_on_a_2x2_mesh_through_Gamma_eV": [-5.19, -3.77]}, "other_runs": "Those of the lone adatom, the clean slab and the other references are in this pair's record of two atoms, and each smaller cluster's in its own.", "notes_on_the_results": {"doubts": ["With 1 and 3 Bi a reacted structure lies lower in r²SCAN+rVV10, so the intact ones that the energies use are only metastable."]}, "run_times": ["relaxations with a learned potential, and not DFT, 5 runs (84 atoms): 2 to 18 s each on one shared H100.", "search for a cluster's structures on the learned potential PET-MAD-S v1.6.0 (84 atoms): 734 s on 8 vCPUs (AMD EPYC).", "search for a cluster's structures on the learned potential PET-OMat-S v1.0.0 (84 atoms): 465 s on 8 vCPUs (AMD EPYC).", "r²SCAN+rVV10 points of a first look at a cluster, in the DFT code, 3 runs (84 atoms): 83 to 227 s each on 8 vCPUs (AMD EPYC 9755, Intel Xeon).", "r²SCAN+rVV10 points of a first look at a cluster (first steps chosen on PET-MAD-S v1.6.0, corrected to them), in the DFT code, 6 runs (84 atoms): 77 to 243 s each on 8 vCPUs (AMD EPYC, AMD EPYC 9755, Intel Xeon).", "r²SCAN+rVV10 points of a first look at a cluster (first steps chosen on PET-OMat-S v1.0.0, corrected to them), in the DFT code, 5 runs (84 atoms): 59 to 266 s each on 8 vCPUs (AMD EPYC, AMD EPYC 9755, Intel Xeon).", "r²SCAN+rVV10 points that relax a cluster (first steps chosen on PET-MAD-S v1.6.0, corrected to them), in the DFT code, 4 runs (84 atoms): 51 to 548 s each on 8 vCPUs (AMD EPYC, Intel Xeon).", "r²SCAN+rVV10 points that relax a cluster (first steps chosen on PET-OMat-S v1.0.0, corrected to them), in the DFT code (84 atoms): 591 s on 8 vCPUs (Intel Xeon).", "r²SCAN+rVV10 points that relax a cluster, in the DFT code, 2 runs (84 atoms): 17 to 27 s each on 8 vCPUs (AMD EPYC, AMD EPYC 9755).", "r²SCAN+rVV10 points that relax a cluster, with the search for lower states (first steps chosen on PET-MAD-S v1.6.0, corrected to them), in the DFT code, 2 runs (84 atoms): 1,281 to 1,324 s each on 16 vCPUs (AMD EPYC 9755).", "r²SCAN+rVV10 points that relax a cluster, with the search for lower states, in the DFT code, 2 runs (84 atoms): 136 to 159 s each on 16 vCPUs (AMD EPYC).", "PBEsol points that relax a cluster, with the search for lower states (first steps chosen on PET-MAD-S v1.6.0, corrected to them), in the DFT code (84 atoms): 659 s on 16 vCPUs (Intel Xeon).", "rev-vdW-DF2 points that relax a cluster, with the search for lower states (first steps chosen on PET-MAD-S v1.6.0, corrected to them), in the DFT code (84 atoms): 541 s on 16 vCPUs (Intel Xeon).", "HSE06+D3(BJ) single point of a cluster on its slab, with the search for lower states, in the DFT code, 2 runs (84 atoms): 31 to 51 s each on one H100.", "r²SCAN+rVV10 single points of a cluster lifted off its slab, with the search for lower states, in the DFT code, 2 runs (4 atoms): 146 to 230 s each on 8 vCPUs (AMD EPYC, Intel Xeon).", "PBEsol points that relax a cluster, with the search for lower states, in the DFT code (84 atoms): 90 s on 16 vCPUs (Intel Xeon).", "rev-vdW-DF2 points that relax a cluster, with the search for lower states, in the DFT code (84 atoms): 96 s on 16 vCPUs (Intel Xeon)."]}